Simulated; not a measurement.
{"film": "amorphous In–Ga–Zn oxide (In:Ga:Zn = 4:1:1)", "defect": "a doubly ionised oxygen vacancy", "series": "Oxygen vacancies in whole cells of amorphous In–Ga–Zn oxides, from film to film", "method": "Plane-wave PAW DFT in our DFT code, at the one k-point (¼, ¼, ¼) and at the film's own fixed lattice. r²SCAN found the structures, with the middle of a smooth cutoff at 330 eV in the searches and then at 540 eV. HSE06, DD-PBE0 and HISS are single points at those structures, at 510 eV. DD-PBE0 has 1/ε∞ = 0.257 of exact exchange, by the film's calculated ε∞, and HISS is a double range-separated hybrid. An even number of electrons was relaxed without spin, and then tested for a lower magnetic state in r²SCAN, but not in the hybrids. \"HSE06, relaxed\" has each structure converged again in HSE06. The search alone was at the k-point (½, ½, ½). A site is named by the metals about its O in the perfect film. A vacancy's site is the O's place that is left over when all O are matched to those by the least movement. The vacancy was relaxed at every O, and again with each near O halfway into it. Further starts came from a learned potential, which relaxed nine hard shakes at every O, and annealed the 16 lowest sites for 16 ps at up to 900 K. The neutral vacancy was relaxed at every O and about the lowest ionised forms, with metals drawn together, but had no anneal of its own, which may raise the level. A neutral form counts only if it keeps its electrons, though one that gives them to the conduction band may lie lower. A minimum or a hop wasn't kept if its atoms that move over 0.5 Å (16 or more, for a neutral form) form a chain across the cell, and so join their own images. A glass can relax for good when it's disturbed. So at low or limiting minima the defect was undone and the film relaxed, and any gain of over 0.05 eV was added back there, and at each minimum that is nearer to that film than to the first. That test can miss a gain, so a low site may still owe some of its depth to one. It can also find a gain that a form hadn't taken, which puts that form too high. A vacancy's O was put back in its own place and in other holes, 24 of them for the lowest sites. Hops between those minima were then tried in rounds, the likeliest to carry the flow first, by nudged elastic bands, and each saddle was converged and relaxed down both sides. It gets the lesser of their gains, and lies no lower than either. A converged elastic band also joins its own ends, at its top, and a low one that failed to was run longer, with twice the images. A band can step over a narrow saddle or a gain, or pass through a minimum or a hop that spans the cell, and so may join its ends too low. A minimum's chain across the cell was counted from the first film. But once the search had ended, up to two refused minima of charge +2 were tested further, if they lay over 0.05 eV under the lowest and had no chain as counted from a film that had relaxed for good. Each was kept if it stayed that low after more tests for a gain, and also after allowing for its change against plain vacancies in a cell four times as large. A gain that those tests found was also added back at any kept minimum that is nearer to its film than to every earlier one. The long-range barrier is the top of the lowest way that was found from a site to its own periodic image, over the cell's lowest site, without the zero-point energy. The diffusivity D is that of one defect in equilibrium on the whole periodic network, as the mean of three axes. The search aims at the lowest way in any direction, so D is often that of one channel, which repeats from cell to cell. Rates are from harmonic transition-state theory with quantum modes and no thermal expansion, times Skodje and Truhlar's tunnelling factor for a parabolic barrier. A prefactor is one saddle's rate divided by exp(−barrier/kT), so it includes the zero-point energy, which the barrier leaves out. Every method's rate has r²SCAN's prefactor, in which any other mode within 15 cm⁻¹ of zero counts as 15. The modes are the whole cell's, at the search's settings. A site's share of the time includes its vibrations' free energy, and a rate from the lowest site counts only for that site's share. Only the sites and saddles that matter most were converged at 540 eV, and have their own hybrids and modes. The rest keep the search's energies, moved as those moved on average, though a hybrid can reorder them by a few tenths of an eV. A linear fit of ours, of the hybrids' energies to interatomic distances, then picked any further minima of charge +2 that a hybrid might put under the lowest, and up to three of those were converged too. One was passed over if it lay in another relaxed film, or if its own or a neighbour's undoing showed a gain in r²SCAN, or by that fit one of over half its depth in a hybrid. No value is the fit's. It also picked saddles to converge, where their assumed heights made a hybrid's way across seem too low or too high. A step's free energy is never taken as lower than that of either end. Where unconverged minima more than halved D in that way, the weightiest were converged too. A missed hop would make D too low, and a missed deeper site too high. A real film also has rarer and deeper sites than one cell, and other defects that trap, so fewer defects should move more slowly there. A formation energy has the Fermi level at the same method's conduction edge, with the atoms at rest, counts O from ½O₂ and H from ½H₂, and has Kumagai and Oba's correction for a charge's images, as the mean over the cell's converged structures at that charge. The level is the Fermi level at which the lowest forms that were found at the two charges tie, wherever they lie in the cell. It's counted from that edge, so one in the gap is negative. D is the vacancy's, as the net flow of O that it carries, and not a tracer's. D at the edge is for the Fermi level at the conduction edge, if the ionised vacancy freely becomes the cell's lowest neutral one, which is assumed not to move. That one's hops would raise it, and a lower neutral form would lower it. It leaves out the charge +1, and the change in vibrations between those two. In, Ga and Zn count as bonded to O within 2.65, 2.35 and 2.5 Å, and to H within 2.45, 2.2 and 2.25. A bond to O is broken or made if it passes that by 0.15 Å on both sides.", "film's_making": "The film is modelled by 7 cubic, periodic and stoichiometric cells of 174 atoms, with no surface and no hydrogen of their own. A learned potential cooled each from a melt, at 10 K/ps from 1,900 to 700 K, at no pressure. 1 more of this film's cells was dropped for beginning to crystallise. r²SCAN relaxed the cells to zero pressure, though a cube keeps a shear stress of about 1 GPa, and aged them: it put a vacancy (neutral, and +2) or a proton at each O, or a hydride beside each metal atom, relaxed, undid that and relaxed again, and kept any form that was over 0.04 eV lower with no O–O or metal–metal bond. A wider search can still find lower ones. A sputtered or ALD film isn't made so, and its structure may differ.", "known_errors": "An ionised vacancy's change fills much of so small a cell, so one cell's figures are rough. In six cells of different compositions, r²SCAN's search went on with more starts at every O, about 65% more hops and a longer anneal at 1,000 K. That found a lower way across in three, by 0.10 to 0.32 eV, and moved the barrier by 0.13 eV (root mean square; 9%) and D at 300 °C by 0.9 of a decade. In 12 cells the lowest site and the two weightiest saddles were converged again in a cell eight times as large, in r²SCAN at the lower cutoff and with no new search. The heights of 19 saddles moved by 0.27 eV (root mean square; 19% of the mean barrier), and by up to 0.8, while 5 didn't converge. None of those cells was of lowered density. A minimum that is nearer to several relaxed films than to the first takes the greatest of their gains, which may be too much. At the search's own sites every method takes r²SCAN's gain, which the lowest has in about a third of the cells. Some of a site's depth in a hybrid may be a gain of the film's that r²SCAN lacks. The remaining tests were of single hops in such films. At the full cutoff and with opposite finite differences, 12 hops' r²SCAN prefactors moved by 0.08 of a decade (root mean square; 20%), but the harmonic approximation itself wasn't tested. At the same structures, 31 r²SCAN barriers differed in VASP by 0.05 eV (root mean square; 6%). Against the RPA at the same structures, 36 barriers of defects with H were on average 12% lower in r²SCAN, and 7 to 8% in HSE06 and DD-PBE0, while HISS's scattered by 12%. For 24 of bare vacancies, the root mean square difference was 5% in HSE06 and DD-PBE0, 10% in r²SCAN and 14% in HISS.", "lab_check": "We found no measured barrier or rate that is known to be this defect's, so these values are unchecked. Models of films' anneals and transistors' drift that were built on like calculations have missed their tests against measurements.", "cell": {"name": "cell 7", "atoms": "In48 Ga12 Zn12 O102", "side_Å": 13.24, "film's_density_g/cm³": 6.37, "defects_per_cm³": "4e+20"}, "search": "717 relaxations and 630 tried hops gave 492 minima and 297 saddles that were kept. Of those, 9 sites and 12 tops were converged at 540 eV and kept, which in r²SCAN at 300 °C have 93% of the defect's time and 52% of the resistance. The main ones are given.", "lowest_sites": [{"site": "O 159 (In4)", "film's_change": {"furthest_move": "O by 1.49 Å", "move_over_0.5_Å": "8 O, 2 Zn and 3 In", "bonds_broken": "4 In–O, 2 Ga–O and 1 Zn–O", "bonds_made": "7 In–O and 1 Zn–O"}, "over_the_lowest_eV": {"r²SCAN": 0.0, "HSE06": 0.08, "DD-PBE0": 0.1, "HISS": 0.34, "HSE06, relaxed": 0.08}, "share_of_the_defect's_time_in_r²SCAN": {"100 °C": "47%", "400 °C": "31%"}}, {"site": "O 137 (In4)", "film's_change": {"furthest_move": "O by 0.95 Å", "move_over_0.5_Å": "2 O and 1 Ga", "bonds_broken": "1 In–O", "bonds_made": "4 In–O and 1 Ga–O"}, "over_the_lowest_eV": {"r²SCAN": 0.01, "HSE06": 0.02, "DD-PBE0": 0.05, "HISS": 0.39, "HSE06, relaxed": 0.0}, "share_of_the_defect's_time_in_r²SCAN": {"100 °C": "11%", "400 °C": "8%"}}, {"site": "O 159 (In4)", "film's_change": {"furthest_move": "O by 0.88 Å", "move_over_0.5_Å": "5 O", "bonds_broken": "3 In–O", "bonds_made": "5 In–O"}, "over_the_lowest_eV": {"r²SCAN": 0.05, "HSE06": 0.2, "DD-PBE0": 0.23, "HISS": 0.64, "HSE06, relaxed": 0.18}, "share_of_the_defect's_time_in_r²SCAN": {"100 °C": "27%", "400 °C": "25%"}}, {"site": "O 159 (In4)", "film's_change": {"furthest_move": "O by 1.57 Å", "move_over_0.5_Å": "15 O, 1 Ga, 3 In and 1 Zn", "bonds_broken": "6 In–O, 3 Ga–O and 3 Zn–O", "bonds_made": "9 In–O and 1 Ga–O"}, "over_the_lowest_eV": {"r²SCAN": 0.09, "HSE06": 0.0, "DD-PBE0": 0.0, "HISS": 0.0, "HSE06, relaxed": 0.01}, "share_of_the_defect's_time_in_r²SCAN": {"100 °C": "0%", "400 °C": "1%"}}], "lowest_way_across_in_r²SCAN": {"steps": 11, "sites": "O 74 (In2Zn2), O 134 (In2Ga), O 133 (In2Ga), O 86 (In2Zn), O 83 (In2Zn), O 141 (In3Zn), O 74 (In2Zn2)"}, "limiting_steps": [{"step": "O moves into the vacancy", "top": "a saddle", "sites": ["In2Ga", "In4"], "O_moves_Å": 1.57, "film's_change": {"furthest_move": "O by 1.57 Å", "move_over_0.5_Å": "5 O and 1 Ga", "bonds_broken": "6 In–O, 2 Ga–O and 1 Zn–O", "bonds_made": "3 In–O and 1 Ga–O"}, "moving_O's_metals": "In at 2.09 Å (5 O), In at 2.20 Å (5 O), In at 2.24 Å (5 O)", "atoms_within_3.5_Å_of_the_moving_O_xyz": "O 0.00 0.00 0.00; In -0.76 -0.48 1.88; In 0.76 -1.52 -1.40; In 1.25 1.67 -0.79; O 1.17 0.38 -2.39; O 2.31 1.45 0.91; O 0.17 -2.95 0.02; O -2.61 -1.16 0.96; In -3.02 0.06 -0.70; In 2.47 -0.30 2.12; O -0.75 -1.44 -2.87; O 0.70 0.16 3.26", "imaginary_wavenumber_cm⁻¹": 84, "over_the_lowest_site_eV": {"r²SCAN": 1.49, "HSE06": 1.55, "DD-PBE0": 1.58, "HISS": 2.01, "HSE06, relaxed": 1.53}, "prefactor_from_r²SCAN's_lowest_site_THz": {"100 °C": 7.3, "200 °C": 7.0, "300 °C": 6.9, "400 °C": 6.8}, "share_of_the_network's_resistance_in_r²SCAN": {"100 °C": "20%", "400 °C": "22%"}}, {"step": "the film rearranges about the defect", "top": "a saddle", "sites": ["In2Zn"], "O_moves_Å": 1.04, "film's_change": {"furthest_move": "In by 1.44 Å", "move_over_0.5_Å": "2 In, 1 Zn and 2 O", "bonds_broken": "4 In–O and 1 Zn–O", "bonds_made": "4 In–O and 1 Zn–O"}, "moving_O's_metals": "Zn at 1.91 Å (4 O), Zn at 2.00 Å (5 O), In at 2.24 Å (6 O)", "atoms_within_3.5_Å_of_the_moving_O_xyz": "O 0.00 0.00 0.00; Zn 0.09 -1.75 0.76; Zn -1.54 1.28 0.10; In 1.32 -0.66 -1.68; O 0.19 2.80 -0.24; O 2.47 1.09 -1.16; O 1.13 -2.61 -0.76; O -1.74 -2.00 1.43; In 0.47 0.69 3.02; O -2.73 0.68 -1.51; O 0.40 1.20 -2.97; Ga 1.20 2.41 -1.81; In -1.44 0.06 -3.00; Zn 2.97 1.33 0.73; O 2.37 0.45 2.38; O -0.05 -1.53 -3.02; O -2.61 1.41 1.78", "imaginary_wavenumber_cm⁻¹": 97, "over_the_lowest_site_eV": {"r²SCAN": 1.35, "HSE06": 1.43, "DD-PBE0": 1.45, "HISS": 1.69, "HSE06, relaxed": 1.43}, "prefactor_from_r²SCAN's_lowest_site_THz": {"100 °C": 0.085, "200 °C": 0.096, "300 °C": 0.1, "400 °C": 0.11}, "share_of_the_network's_resistance_in_r²SCAN": {"100 °C": "15%", "400 °C": "4%"}, "sets_the_barrier_in": ["r²SCAN", "HSE06", "DD-PBE0", "HISS", "HSE06, relaxed"]}, {"step": "the film rearranges about the defect", "top": "a saddle", "sites": ["In3"], "O_moves_Å": 1.01, "film's_change": {"furthest_move": "Zn by 1.08 Å", "move_over_0.5_Å": "1 Zn, 1 Ga and 3 O", "bonds_broken": "2 In–O, 1 Ga–O and 1 Zn–O", "bonds_made": "1 In–O, 1 Ga–O and 1 Zn–O"}, "moving_O's_metals": "In at 2.17 Å (6 O), In at 2.24 Å (6 O), In at 2.26 Å (6 O)", "atoms_within_3.5_Å_of_the_moving_O_xyz": "O 0.00 0.00 0.00; In -1.38 -1.59 0.51; In 1.66 -1.45 -0.39; In -1.52 1.26 -1.09; Ga 1.59 1.33 1.24; O 2.65 0.45 0.01; O -1.17 -0.79 2.39; O 0.17 1.59 -2.39; O 0.26 -3.01 -0.11; O -3.07 -0.30 -0.17; O 1.91 -0.68 -2.36; O -1.85 -0.43 -2.64; Ga 2.65 0.90 -1.87; O -1.82 2.82 0.30; O 2.14 -2.06 1.67; O 1.49 0.81 3.00; In 0.13 -0.47 -3.42", "imaginary_wavenumber_cm⁻¹": 154, "over_the_lowest_site_eV": {"r²SCAN": 1.44, "HSE06": 1.46, "DD-PBE0": 1.49, "HISS": 1.85, "HSE06, relaxed": 1.45}, "prefactor_from_r²SCAN's_lowest_site_THz": {"100 °C": 5.1, "200 °C": 5.1, "300 °C": 5.2, "400 °C": 5.2}, "share_of_the_network's_resistance_in_r²SCAN": {"100 °C": "6%", "400 °C": "10%"}}], "long-range_barrier_eV": {"r²SCAN": 1.35, "HSE06": 1.43, "DD-PBE0": 1.45, "HISS": 1.69, "HSE06, relaxed": 1.43}, "its_range_across_methods": {"eV": 0.34, "percent_of_their_mean": 23}, "that_barrier_plus_the_lowest_site's_formation_energy_eV": {"r²SCAN": 2.85, "HSE06": 3.06, "DD-PBE0": 3.74, "HISS": 4.11, "HSE06, relaxed": 3.16}, "plainly_relaxed_vacancies_over_the_lowest_site_in_r²SCAN_eV": {"least": 0.01, "median": 1.5}, "level_(+2/0)_between_the_lowest_forms,_from_the_conduction_edge_eV": {"r²SCAN": 0.63, "HSE06": 0.41, "DD-PBE0": 0.09, "HISS": 0.17, "HSE06, relaxed": 0.36}, "diffusivity": {"100 °C": {"log10_of_D_in_cm²/s": {"r²SCAN": -21.4, "HSE06": -21.2, "DD-PBE0": -21.4, "HISS": -24.7, "HSE06, relaxed": -21.1}, "range_in_decades": 3.5, "log10_of_D_at_the_edge": "the same"}, "200 °C": {"log10_of_D_in_cm²/s": {"r²SCAN": -17.3, "HSE06": -17.2, "DD-PBE0": -17.3, "HISS": -19.8, "HSE06, relaxed": -17.1}, "range_in_decades": 2.7, "log10_of_D_at_the_edge": "the same"}, "300 °C": {"log10_of_D_in_cm²/s": {"HSE06": -14.6, "HISS": -16.6, "HSE06, relaxed": -14.5}, "range_in_decades": 2.2, "log10_of_D_at_the_edge": "the same"}, "400 °C": {"log10_of_D_in_cm²/s": {"r²SCAN": -12.9, "HSE06": -12.7, "DD-PBE0": -12.8, "HISS": -14.4, "HSE06, relaxed": -12.7}, "range_in_decades": 1.8, "log10_of_D_at_the_edge": "the same"}}, "Arrhenius_fit_of_D": {"activation_energy_eV": {"r²SCAN": 1.41, "HSE06": 1.41, "DD-PBE0": 1.42, "HISS": 1.7, "HSE06, relaxed": 1.41}, "log10_of_D0_in_cm²/s": {"r²SCAN": -2.3, "HSE06": -2.2, "DD-PBE0": -2.2, "HISS": -1.7, "HSE06, relaxed": -2.1}}, "notes": ["In the search, the defect was undone at 70 minima of charge +2, and gains of up to 0.46 eV were added back at 54 of all 492.", "Of the minima that the fit picked, 1 was passed over for a likely gain of the film's, which wasn't added back.", "At 1 of these sites and saddles the modes failed, or didn't suit a minimum or a saddle, so the others' stand in."], "run_times": ["rough r²SCAN relaxations of a search, in our DFT code, 17 runs (174 atoms): 26 to 302 s each on 8 vCPUs (AMD EPYC).", "rough r²SCAN searches for saddles, from guesses or nudged elastic bands, with their descents, in our DFT code, 210 runs (173 atoms): 22 to 176 s each on one H200.", "rough r²SCAN relaxations of a search, in our DFT code, 201 runs (174 atoms): 8 to 46 s each on one H200.", "rough r²SCAN nudged elastic bands with twice the images, and their saddles and descents, in our DFT code (173 atoms): 50 s on one H200.", "r²SCAN relaxation and single point, in our DFT code, 9 runs (173 atoms): 13 to 21 s each on one H200.", "single points in HSE06, DD-PBE0, HISS, with the search for lower states, in our DFT code, 20 runs (173 atoms): 41 to 64 s each on one H200.", "HSE06 relaxation and single point, in our DFT code, 9 runs (173 atoms): 22 to 30 s each on one H200.", "the whole cell's rough r²SCAN force constants, by finite differences, in our DFT code, 20 runs (173 atoms): 127 to 181 s each on one H200.", "r²SCAN saddle search and single point, in our DFT code, 11 runs (173 atoms): 14 to 21 s each on one H200.", "HSE06 saddle search and single point, in our DFT code, 11 runs (173 atoms): 30 to 48 s each on one H200.", "the molecule O₂ in each method, in our DFT code (2 atoms): 58 s on one H200.", "r²SCAN saddle search and single point, in our DFT code (173 atoms): 241 s on 8 vCPUs (AMD EPYC).", "single points in HSE06, DD-PBE0, HISS, with the search for lower states, in our DFT code (173 atoms): 45 s on one H100.", "HSE06 saddle search and single point, in our DFT code (173 atoms): 30 s on one H100.", "the whole cell's rough r²SCAN force constants, by finite differences, in our DFT code (173 atoms): 203 s on one H100."]}